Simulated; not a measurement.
{"formula": "Sr4Mg3F14", "space_group": "P-62m", "property": "dielectric response", "method": {"name": "r²SCAN perturbation theory, at 0 K", "program": "dft", "known_error": "In our tests against measurements, in r²SCAN, electronic permittivities of main-group and closed-shell compounds were typically 4% too high (65 crystals), and static ones under 20 were 4% off (85, mostly measured at room temperature)."}, "notes": ["The indices and the reflectance, at normal incidence, hold well below the gap and above the vibrations, and the polarisability is by Clausius and Mossotti's relation. A single permittivity is a mean over directions, and the single index and the reflectance follow from the mean electronic permittivity. The principal indices are listed lowest first, and the birefringence is their spread.", "Tensors have x along a and y in the plane of a and b, and a Born tensor is that of the atom at its site's listed position, with a row for each direction of the field. An element's sites are numbered in the structure's order.", "The listed frequencies are harmonic, at Γ and transverse, with each degenerate set given once. Stability away from Γ wasn't calculated.", "The static permittivity is for a cell that keeps its shape, so it leaves out any part from a piezoelectric strain.", "The remaining notes are on the crystal's structure and ground state.", "The gap of a halide in r²SCAN is typically 25 to 35% too narrow, by our tests."], "structure": {"cell": {"a": 6.674, "c": 7.169}, "sites": [["Sr", "2c", "1/3", "2/3", 0], ["Sr", "2e", 0, 0, 0.2377], ["Mg", "3g", 0.4619, 0, 0.5], ["F", "2d", "1/3", "2/3", 0.5], ["F", "3f", 0.7345, 0, 0], ["F", "3g", 0.7571, 0, 0.5], ["F", "6i", 0.3928, 0, 0.2369]], "relaxed_in": "r²SCAN", "starting_structure": "a guess, made by putting other elements into another crystal's structure, and relaxing or resizing it with learned potentials"}, "values": {"static_permittivity": 10.0, "electronic_permittivity": 2.17, "ionic_permittivity": 7.83, "refractive_index": 1.47, "principal_refractive_indices": [1.466, 1.475, 1.475], "birefringence": 0.009, "reflectance_below_the_gap": 0.036, "electronic_polarisability_Å3_per_formula_unit": 18.5, "static_permittivity_tensor": [[11.4, 0, 0], [0, 11.4, 0], [0, 0, 7.23]], "electronic_permittivity_tensor": [[2.17, 0, 0], [0, 2.17, 0], [0, 0, 2.15]], "born_charges_e": [{"site": "Sr1", "mean": 2.43, "tensor": [[2.55, 0, 0], [0, 2.55, 0], [0, 0, 2.17]]}, {"site": "Sr2", "mean": 2.39, "tensor": [[2.31, 0, 0], [0, 2.31, 0], [0, 0, 2.55]]}, {"site": "Mg", "mean": 2.04, "tensor": [[2.1, 0, 0], [0, 2.03, 0], [0, 0, 1.99]]}, {"site": "F1", "mean": -1.03, "tensor": [[-1.13, 0, 0], [0, -1.13, 0], [0, 0, -0.83]]}, {"site": "F2", "mean": -1.2, "tensor": [[-1.39, 0, 0], [0, -1.15, 0], [0, 0, -1.07]]}, {"site": "F3", "mean": -1.14, "tensor": [[-1.25, 0, 0], [0, -1.03, 0], [0, 0, -1.13]]}, {"site": "F4", "mean": -1.11, "tensor": [[-1.11, 0, 0.05], [0, -1.03, 0], [0.03, 0, -1.19]]}], "infrared_active_frequencies_cm-1": [111, 113, 127, 127, 153, 173, 200, 200, 216, 257, 267, 281, 285, 335, 345, 358, 408, 484, 499, 525], "permittivity_that_each_adds": [0.72, 3.86, 0.33, 0.18, 0.0, 0.06, 0.17, 0.2, 1.08, 0.16, 0.03, 0.28, 0.12, 0.11, 0.0, 0.04, 0.17, 0.04, 0.19, 0.1], "other_optical_frequencies_cm-1": [70, 99, 108, 131, 172, 180, 198, 200, 207, 216, 223, 246, 273, 295, 297, 348, 416, 446, 479, 497], "highest_polar_longitudinal_frequency_cm-1": 580}, "ground_state": {"method": "r²SCAN", "program": "dft", "energy_above_hull_meV_per_atom": 25, "magnetic_order": "none"}, "notes_on_the_results": {"notes": ["Of the 7.83 that the ions add to the mean permittivity, 3.86 comes from the vibration at 113 cm⁻¹ (kinetic energy 70% F and 21% Sr), 1.08 from that at 216 cm⁻¹ (86% F) and 0.72 from that at 111 cm⁻¹ (81% Sr and 18% F). The polar vibrations' mean frequency, weighted by what each adds and taken over inverse squares, is 134 cm⁻¹.", "The lowest optical vibration's kinetic energy is 52% F and 48% Sr, and the highest one's 65% F and 35% Mg."]}, "run_times": {"this_property": ["r²SCAN DFPT Γ-point phonons, permittivity and Born charges with their ground state (21 atoms, 4×4×4 k-mesh, further k-points of its own for the field's response): 32 s on 16 vCPUs (AMD EPYC)."]}}